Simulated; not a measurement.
{"property": "cleavage", "host": "GaS", "host_structure": "β-GaS-type", "plane": "(0 0 0 1)", "series": ["The cleavage of β-GaS-type GaS", "The cleavage of β-GaS-type crystals on (0 0 0 1)"], "definition": "The work of separation is the energy to part the crystal at a cut, per unit area, and so is the sum of the two new faces' energies. The rigid one moves the two sides apart with no atom relaxed, and the traction is its slope with the opening. The cut is the one with the lowest relaxed work that was found in the plane's own cell, and the lowest work also counts any wider cell that was searched. Griffith's toughness is the stress intensity at which a sharp mode-I crack on this plane releases the lowest work, by anisotropic elasticity in plane strain. It is given as a range over the directions of the crack's front. It leaves out lattice trapping and plastic flow, so a ductile metal's real toughness is far higher. The z axis is the plane's normal, so a slab's upper face is (0 0 0 1).", "method": "r²SCAN+rVV10 in VASP 6.6.1 (a patched build), on 8 atoms that are 15.6 Å thick, in a cell of 3.58 × 3.58 Å at 60°, with about 12.5 Å of vacuum once they're apart. The learned potential PET-MAD ranked 4 cuts of the plane's own cell, and searched the lowest for other forms, in 38 relaxations from shakes and bursts of heat. It searched 1 doubled cell and the 2×2 one likewise, for reconstructions and stepped cuts, in 844 more. r²SCAN+rVV10 then relaxed the starts that are listed, and every value and structure here is DFT's. No atom was added or removed, and a reconstruction of a longer period would be missed. Proposed forms in which a layer peels off were left out, since in a metastable crystal they begin another phase. So were clean faces on which the search's heat or hard shakes had put an atom on another element's site, or sunk one metal below another, which takes diffusion. The slab's middle, with 2 of its atoms, was held as in the crystal. The rest was relaxed on 48 k-points, and the energy is on 108 k-points, with Gaussian smearing of 0.1 eV and, where its faces differ, a dipole correction. A relaxation had that only if the slab has a gap and its two vacuum levels differ by over 1 eV. The closed cell has the same points in the plane, and its cut was opened by lengthening its third vector, with fewer points along that as it opens. All values are from plane waves to 600 eV and the PAW datasets Ga_h and S_h. Stresses were corrected for the basis's Pulay stress. The clean cells were run without spin. rev-vdW-DF2 and optB88-vdW repeated the key energies, and the traction at r²SCAN+rVV10's peak, as single points on its structures, strained to their own lattices. The other functionals had the starting moments of r²SCAN+rVV10's magnetic states, and tried no others. Bader's charges are from critic2. Neighbours are listed out to 2.84 Å, or to 1.22 times the nearest one's distance if that is more, and gaps are those on the k-mesh. There is no spin–orbit coupling, zero-point motion or temperature.", "known_errors": "On the cases calculated so far, the main method missed its check against published measurements, most of them taken from abstracts or at second hand: Griffith's toughness was off by 31% (0.18 MPa√m) at the median of 37 measured planes of brittle crystals, and too low in 25, and the order was right in 92% of the pairs whose measurements differ by over 30%. The plane of lowest toughness was one that is seen to cleave most readily in 36 of 47 crystals. In a sample of planes, a finer k-mesh or a thicker slab moved the work by under 1%, but by 3% where a face reconstructs deeply. Single points in a second code, our DFT code, on the same structures gave most works within 2%, and all within about 4%. With dispersion a slab still attracts its images: twice the vacuum raised such functionals' works by up to 0.013 J/m², which is 3% of a layered crystal's. A harder search of the wider cells was then added wherever a wider form competes, except in metallic elements, but such a plane may have a still lower one. The traction is that of the cut of the lowest rigid work, and on the learned potential another cut's peak is over 10% lower in 4% of planes. ", "rigid_work_of_separation_J_per_m2": {"r2SCAN+rVV10": 0.261}, "relaxed_work_of_separation_J_per_m2": {"r2SCAN+rVV10": 0.261}, "agreement_on_the_lowest_work": "The methods span 0.055 J/m², or 20% of their mean size.", "peak_traction_GPa": {"r2SCAN+rVV10": 1.25, "rev-vdW-DF2": 1.24, "optB88-vdW": 1.36}, "agreement_on_the_traction": "The methods span 0.12 GPa, or 9% of their mean size.", "opening_at_the_peak_r2SCAN+rVV10_ang": 0.6, "Griffith_toughness_r2SCAN+rVV10_MPa_sqrt_m": [0.099], "cut": {"bonds_broken_in_the_cell": "none", "outermost_atoms": "1 S on both faces", "gap_between_its_atomic_planes_ang": 3.2}, "perfect_crystal_r2SCAN+rVV10": {"space_group": "P6_3/mmc (194)", "conventional_cell_to_which_the_indices_refer": {"a_ang": 3.581, "c_ang": 15.567, "gamma": 120.0}, "gap_eV": 1.87, "atoms": [{"element": "S", "neighbours_ang": "3 Ga at 2.329", "bader_charge_e": -0.87}, {"element": "Ga", "neighbours_ang": "3 S at 2.329, 1 Ga at 2.437", "bader_charge_e": 0.87}]}, "rigid_opening_r2SCAN+rVV10": {"columns": ["opening_ang", "energy_J_per_m2", "traction_GPa", "gap_eV"], "rows": ["0 | 0.0 | 0.01 | 1.87", "0.15 | 0.005 | 0.66 | 1.93", "0.3 | 0.018 | 0.94 | 1.99", "0.45 | 0.034 | 1.15 | 2.05", "0.6 | 0.052 | 1.25 | 2.1", "0.71 | 0.065 | 1.21 | 2.13", "0.8 | 0.076 | 1.24 | 2.15", "1.05 | 0.104 | 1.03 | 2.2", "1.4 | 0.137 | 0.83 | 2.26", "1.9 | 0.172 | 0.64 | 2.3", "2.6 | 0.203 | 0.31 | 2.33", "3.6 | 0.227 | 0.13 | 2.35", "apart | 0.261 | – | 2.36"]}, "starts_on_the_coarser_mesh_r2SCAN+rVV10": [{"start": "the rigid cut", "ended": "as the one given"}, {"start": "a shake of the best"}], "relaxed_slab_r2SCAN+rVV10": {"slab_gap_eV": 2.36, "ionisation_energy_of_the_highest_filled_level_which_may_be_a_surface_state_eV": 6.18, "outermost_atoms_of_either_face": [{"element": "S", "depth_ang": 0.0, "moved_outwards_ang": 0.0, "moved_sideways_ang": 0.0, "neighbours_ang": "3 Ga at 2.329", "bader_charge_e": -0.88}, {"element": "Ga", "depth_ang": 1.07, "moved_outwards_ang": 0.0, "moved_sideways_ang": 0.0, "neighbours_ang": "3 S at 2.329, 1 Ga at 2.437", "bader_charge_e": 0.88}], "structure": {"cell_ang": [[3.581, 0.0, 0.0], [1.79, 3.101, 0.0], [0.0, 0.0, 24.9]], "atoms_ang": ["S -1.790 1.034 6.250", "Ga -1.790 -1.034 7.323", "Ga -1.790 -1.034 9.759", "S -1.790 1.034 10.832", "S -1.790 -1.034 14.034", "Ga -1.790 1.034 15.106", "Ga -1.790 1.034 17.543", "S -1.790 -1.034 18.615"]}}, "run_times": ["r²SCAN+rVV10 relaxation of the crystal, in VASP (8 atoms): 2,507 s on 16 vCPUs (AMD EPYC).", "a search of cuts and their faces on the learned potential PET-MAD (8 atoms): 99 s on 16 vCPUs (AMD EPYC).", "r²SCAN+rVV10 relaxation of a slab, in VASP (8 atoms): 137 s on 16 vCPUs (AMD EPYC).", "r²SCAN+rVV10 relaxation of a slab, from a shake, in VASP (8 atoms): 1,224 s on 16 vCPUs (AMD EPYC).", "r²SCAN+rVV10 single point of the closed cell, in VASP (8 atoms): 235 s on 16 vCPUs (Intel Xeon).", "r²SCAN+rVV10 single point of a slab, in VASP, 2 runs (8 atoms): 249 to 318 s each on 16 vCPUs (Intel Xeon).", "r²SCAN+rVV10 single point of a partly opened cut, in VASP, 11 runs (8 atoms): 242 to 434 s each on 16 vCPUs (AMD EPYC).", "rev-vdW-DF2 relaxation of the crystal, in VASP (8 atoms): 272 s on 16 vCPUs (Intel Xeon).", "rev-vdW-DF2 single point of the closed cell, in VASP (8 atoms): 35 s on 16 vCPUs (AMD EPYC).", "rev-vdW-DF2 single point of a slab, in VASP, 2 runs (8 atoms): 81 to 88 s each on 16 vCPUs (AMD EPYC).", "rev-vdW-DF2 single point of a partly opened cut, in VASP (8 atoms): 87 s on 16 vCPUs (AMD EPYC).", "optB88-vdW relaxation of the crystal, in VASP (8 atoms): 288 s on 16 vCPUs (AMD EPYC).", "optB88-vdW single point of the closed cell, in VASP (8 atoms): 63 s on 16 vCPUs (AMD EPYC).", "optB88-vdW single point of a slab, in VASP, 2 runs (8 atoms): 78 to 105 s each on 16 vCPUs (AMD EPYC).", "optB88-vdW single point of a partly opened cut, in VASP (8 atoms): 84 s on 16 vCPUs (AMD EPYC).", "a search of faces in a wider cell on the learned potential PET-MAD, 2 runs (16 to 32 atoms): 501 to 1,270 s each on 16 vCPUs (AMD EPYC).", "r²SCAN+rVV10 phonons and stiffness of the unstrained crystal, in VASP (32 atoms): 8,482 s on 32 vCPUs (Intel Xeon)."]}